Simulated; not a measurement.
{"formula": "Ba5Sb2O10", "space_group": "Cmc2_1", "property": "band gap", "method": {"name": "HSE06, without phonons or spin–orbit coupling, but for the values that name the coupling", "program": "dft", "known_error": "In our tests on crystals other than halides to which it gave 4 to 6 eV, HSE06 missed 14 measured band gaps by 0.4 eV on average, nearly always too narrow, and 28 edges of absorption by as much, either way."}, "notes": ["HSE06's band edges were sought on its k-mesh, at points where the ground state's bands lie at or near their edges, and where its own levels pointed to a narrower gap. So a place that symmetry doesn't fix is usually taken from those bands, and is only rough.", "The change that spin–orbit coupling makes to the gap is from HSE06 made self-consistent with it.", "Coordinates of k are in the reciprocal axes of the conventional cell."], "structure": {"cell": {"a": 6.085, "b": 10.578, "c": 18.121}, "sites": [["Ba", "4a", 0, 0.0019, 0], ["Ba", "4a", 0, 0.0066, 0.2619], ["Ba", "4a", 0, 0.3175, 0.1107], ["Ba", "4a", 0, 0.3294, 0.8813], ["Ba", "4a", 0, 0.3406, 0.6514], ["Sb", "4a", 0, 0.3304, 0.4596], ["Sb", "4a", 0, 0.3422, 0.3015], ["O", "4a", 0, 0.0682, 0.1305], ["O", "4a", 0, 0.1937, 0.3743], ["O", "4a", 0, 0.4806, 0.5205], ["O", "4a", 0, 0.4933, 0.7548], ["O", "8b", 0.2154, 0.4075, 0.3836], ["O", "8b", 0.2323, 0.2403, 0.5099], ["O", "8b", 0.2423, 0.2755, 0.2444]], "relaxed_in": "r²SCAN", "starting_structure": "a guess, made by putting other elements into another crystal's structure, and relaxing or resizing it with learned potentials"}, "values": {"band_gap_eV": 4.36, "gap_type": "indirect", "valence_top_at": "near k = (0.61, 0, 0)", "conduction_bottom_at": "Γ", "least_direct_gap_eV": 4.44, "least_direct_gap_at": "Γ", "band_gap_with_spin_orbit_eV": 4.35, "least_direct_gap_with_spin_orbit_eV": 4.44}, "ground_state": {"method": "r²SCAN", "program": "dft", "energy_above_hull_meV_per_atom": 0, "band_gap_eV": 3.45, "band_gap_with_spin_orbit_eV": 3.44, "magnetic_order": "none"}, "run_times": {"this_property": ["HSE06 single point with band energies, 2 runs (34 atoms, 9 k-points): 25 s (bands at 1 k-point) and 52 s (bands at 6 k-points) on 16 vCPUs (AMD EPYC).", "HSE06+SOC single point with band energies (34 atoms, 9 k-points, bands at 1 k-point): 98 s on 32 vCPUs (AMD EPYC).", "Together these used 73 vCPU-minutes."]}}